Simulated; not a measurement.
{"material": "amorphous Si₇₁Al₂₉ oxynitride with 37% N", "family": "silicate, aluminate and oxynitride glasses", "design": {"Al": 29, "Mg": 0, "Sr": 0, "La": 0, "Y": 0, "Sc": 0, "Ta": 0, "Ti": 0, "nitrogen": 37}, "nominal_atomic_percent": {"Si": 27.68, "Al": 11.3, "O": 38.44, "N": 22.58}, "method": "One small cell of this glass, which a learned potential quenched from the melt. r²SCAN in the DFT code relaxed the atoms without spin, in a cell whose volume the potential had set, and HSE06 was run on the result. A gap lies between a cell's highest filled and lowest empty levels at Γ, so tail and defect states count. The formation energy is from the elements' crystals and O₂ and N₂ molecules, with no correction. The quench is many orders of magnitude faster than any real melt's, and the glass has no hydrogen or pores, so a deposited film may be denser or lighter. This composition may crystallise, unmix or lose nitrogen when it is really melted.", "check_against_measurements": "None of these values has been checked against measurements.", "atoms_in_the_cell": {"Al": 9, "N": 17, "O": 30, "Si": 21}, "shows_crystalline_order": false, "formation_energy_ev_per_atom": -2.232, "r2scan_gap_ev": 4.076, "hse06_gap_ev": 5.041, "relaxation": {"converged": true, "steps": 4, "energy_change_ev": -0.076, "largest_force_left_ev_per_angstrom": 0.034}, "structure_from_the_learned_potential": {"cubic_cell_side_angstrom": 9.785, "positions_angstrom": {"Al": [[9.496, 4.339, 0.634], [1.101, 8.361, 4.696], [4.613, 6.921, 8.349], [1.129, 9.46, 1.906], [8.943, 8.018, 0.912], [6.13, 2.13, 0.113], [3.049, 4.258, 3.641], [0.18, 3.557, 3.617], [3.256, 0.761, 4.107]], "N": [[1.318, 5.867, 7.12], [2.681, 0.574, 7.708], [9.008, 7.187, 9.037], [7.472, 8.591, 7.289], [6.673, 2.144, 1.831], [0.874, 7.688, 1.541], [8.708, 2.192, 3.679], [7.363, 5.738, 4.122], [9.644, 4.458, 5.179], [4.058, 1.562, 2.65], [6.307, 6.434, 8.819], [4.223, 6.879, 6.537], [0.447, 8.99, 6.258], [4.919, 4.059, 3.467], [7.922, 0.961, 6.18], [7.446, 1.276, 8.98], [9.013, 0.195, 1.372]], "O": [[0.004, 4.936, 2.298], [2.443, 5.716, 2.827], [5.379, 0.665, 7.468], [2.614, 4.733, 5.44], [9.302, 2.515, 0.836], [2.507, 7.324, 4.95], [3.646, 5.567, 8.968], [6.103, 1.738, 4.381], [5.964, 5.671, 1.661], [8.056, 5.988, 6.76], [2.11, 0.708, 0.948], [7.273, 3.544, 5.782], [0.931, 5.228, 9.584], [0.157, 6.967, 3.898], [5.485, 3.827, 9.557], [7.877, 4.52, 0.147], [3.13, 1.9, 5.407], [3.716, 3.114, 7.792], [4.25, 9.218, 4.709], [8.137, 8.481, 4.599], [3.058, 3.242, 0.581], [7.882, 7.454, 2.156], [1.703, 9.617, 3.605], [4.511, 1.234, 9.771], [4.941, 6.795, 3.854], [1.291, 2.958, 7.023], [0.221, 0.521, 8.6], [4.323, 8.499, 9.0], [1.799, 3.09, 3.363], [1.668, 7.976, 8.502]], "Si": [[0.786, 6.561, 8.648], [4.237, 7.673, 4.994], [3.839, 4.003, 9.141], [8.047, 4.944, 5.512], [7.67, 7.026, 7.993], [8.991, 1.117, 9.657], [3.323, 1.713, 1.162], [1.089, 4.386, 6.272], [4.177, 0.182, 8.455], [2.706, 6.225, 6.227], [2.724, 2.123, 6.924], [8.237, 7.147, 3.672], [5.804, 5.51, 3.283], [6.99, 0.451, 7.55], [5.458, 2.448, 3.067], [8.269, 1.658, 2.153], [7.551, 2.115, 5.007], [1.013, 6.314, 2.481], [8.535, 9.156, 6.044], [6.459, 5.228, 0.194], [1.257, 9.371, 7.747]]}}, "structure_relaxed_by_dft": {"cubic_cell_side_angstrom": 9.785, "positions_angstrom": {"Al": [[9.49, 4.337, 0.636], [1.094, 8.345, 4.691], [4.612, 6.922, 8.369], [1.147, 9.438, 1.895], [8.943, 8.002, 0.91], [6.154, 2.144, 0.105], [3.059, 4.245, 3.642], [0.188, 3.558, 3.63], [3.271, 0.754, 4.114]], "N": [[1.307, 5.864, 7.136], [2.676, 0.582, 7.718], [8.998, 7.201, 9.024], [7.45, 8.589, 7.272], [6.673, 2.162, 1.833], [0.879, 7.671, 1.514], [8.713, 2.198, 3.681], [7.36, 5.75, 4.122], [9.634, 4.468, 5.181], [4.057, 1.563, 2.654], [6.304, 6.449, 8.836], [4.225, 6.885, 6.556], [0.441, 8.992, 6.255], [4.925, 4.052, 3.473], [7.915, 0.965, 6.173], [7.452, 1.274, 8.962], [9.01, 0.18, 1.358]], "O": [[0.01, 4.921, 2.299], [2.447, 5.707, 2.842], [5.368, 0.663, 7.45], [2.603, 4.738, 5.443], [9.3, 2.506, 0.827], [2.505, 7.322, 4.969], [3.654, 5.565, 8.996], [6.116, 1.721, 4.371], [5.968, 5.662, 1.675], [8.034, 5.976, 6.773], [2.103, 0.727, 0.954], [7.253, 3.557, 5.761], [0.917, 5.231, 9.586], [0.157, 6.971, 3.872], [5.493, 3.831, 9.55], [7.88, 4.549, 0.152], [3.16, 1.894, 5.421], [3.706, 3.132, 7.782], [4.258, 9.219, 4.744], [8.16, 8.489, 4.591], [3.07, 3.235, 0.583], [7.874, 7.479, 2.155], [1.708, 9.607, 3.6], [4.525, 1.241, 9.771], [4.932, 6.786, 3.868], [1.289, 2.947, 6.975], [0.204, 0.494, 8.584], [4.339, 8.511, 9.001], [1.801, 3.085, 3.375], [1.683, 7.97, 8.5]], "Si": [[0.774, 6.568, 8.654], [4.222, 7.674, 5.008], [3.842, 4.001, 9.146], [8.036, 4.955, 5.515], [7.657, 7.029, 7.996], [8.994, 1.103, 9.65], [3.331, 1.709, 1.162], [1.093, 4.392, 6.258], [4.175, 0.187, 8.454], [2.705, 6.224, 6.248], [2.726, 2.129, 6.924], [8.236, 7.153, 3.659], [5.802, 5.509, 3.294], [6.977, 0.452, 7.533], [5.459, 2.443, 3.073], [8.265, 1.659, 2.155], [7.55, 2.126, 5.006], [1.029, 6.297, 2.465], [8.528, 9.158, 6.04], [6.458, 5.241, 0.201], [1.264, 9.358, 7.742]]}}, "run_times": ["a learned potential's quench at 7 K/ps in LAMMPS, 4 melts to a run, 4 runs (400 to 403 atoms): 3,351 to 3,750 s each on 4 vCPUs (Intel Xeon).", "a learned potential's quench of 6 small cells in LAMMPS (82 atoms): 225 s on 4 vCPUs (AMD EPYC).", "r²SCAN relaxation, 6 runs (77 to 82 atoms): 11 to 77 s each on 16 vCPUs (AMD EPYC, Intel Xeon).", "r²SCAN single point, 6 runs (77 to 82 atoms): 6 to 16 s each on 16 vCPUs (AMD EPYC, Intel Xeon).", "HSE06 single point, 6 runs (77 to 82 atoms): 12 to 22 s each on 16 vCPUs (AMD EPYC, Intel Xeon)."]}